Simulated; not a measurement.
{"subject": "a clean grain boundary", "material": "NiAl (CsCl type)", "boundary": "Σ15 (5-12)[11-2] symmetric tilt boundary", "method": "Plane-wave PAW DFT in our DFT code, at 0 K, without vibrations or spin–orbit coupling. The cell is a periodic bicrystal of 88 atoms, with two equivalent boundaries about 12 Å apart. r²SCAN relaxed its atoms (to 0.01 eV/Å, from a shaken start in place of the program's test for saddles) and its third vector, with the other two held at r²SCAN's bulk lattice. The boundary's energy is the bicrystal's excess over the perfect crystal, on the same k-points in the plane. The work of separation is the energy to part one boundary into two faces in the same repeat, so it has no plastic work and no larger reconstruction. The faces are as the cut leaves them, and may keep part of the boundary. r²SCAN relaxed the faces on a coarser mesh, and their energy is on the bicrystal's. The values in PBEsol and RPBE are single points on r²SCAN's structures, scaled evenly to each method's own bulk volume. The bicrystal's mesh has 72 k-points, a Gaussian smearing of 0.15 eV is extrapolated to none, and the smooth cutoff's middle is 480 eV in r²SCAN, 450 eV in PBEsol and 450 eV in RPBE. The search for lower electronic states was on for these energies.", "search": "Potentials only proposed the structures. 1,252 trials, many with annealing, varied the grains' slide and the boundary's number of atoms, in repeats of up to 2 coincidence cells, at the crystal's own composition. Most ran on the learned potential NEP89, and the learned potential PET-MAD ranked the best. The first two searches, which were independent, ended on the same energy. r²SCAN relaxed 6 candidates, and this is the lowest that ended soundly, or the simplest within 0.003 J/m² plus 0.7% of it. The cut is the weakest that the potential found among 85 flat and wavy ones, with the two weakest compared in r²SCAN.", "lab_check": "Our energies of conducting compounds' boundaries have no lab check, as we found no usable measurement.", "our_tests": "These are of samples from all our crystals. Of 62 boundaries searched again, about three times as long and from other seeds, 4 fell by 3 to 5% in energy and no other by over 1%. In 30, grains 1.7 times as thick changed the energy by 1.3% on average (at most 6.5%), and the excess volume by 0.03 Å (10% of its mean). Relaxing 13 again, with no symmetry and the program's own tolerances and test for saddles, left 12 within 0.5%, while one grain of the other transformed. On six, VASP's r²SCAN was within 3% of our DFT code's in the work of separation, and in the energy within 4%, or 0.003 J/m² for a twin of 0.02.", "doubts": ["Its work of separation is an upper bound, as a larger repeat or a further search may find a weaker cut."], "geometry": {"relation": "The upper grain is the lower one turned by 180° about the boundary's normal.", "disorientation_deg": 48.2, "lower_grain's_directions": {"x": "[11-2]", "y": "[021]"}, "r²SCAN_lattice_constants_A": [2.864, 2.864, 2.864], "in_series": ["symmetric tilt about [11-2], at 78.5° (the tilt angle, which is 0° on (1-10))"]}, "boundary_energy_J_m2": {"r²SCAN": 1.268, "PBEsol": 1.171, "RPBE": 1.051}, "work_of_separation_J_m2": {"r²SCAN": 3.45, "PBEsol": 3.62, "RPBE": 2.76}, "agreement": "The methods agree on the sign of the boundary's energy, and span 17% of r²SCAN's value. The methods agree on the sign of the work of separation, and span 25% of r²SCAN's value.", "r²SCAN_form": {"about": "A bond joins unlike atoms within 3.1 Å, so any between like atoms go uncounted. An atom is disturbed if its nearest shells, of twelve or more atoms, lie, as a root mean square, over a tenth of the shortest bond from their places in either grain. A hole's radius is the distance from its middle to the nearest nucleus. Counts are for one boundary.", "excess_volume_A3_per_A2": 0.32, "repeat_in_coincidence_cells": 1, "repeat's_area_A2": 44.9, "the_boundary's_plane_is": "no mirror or glide plane", "disturbed_atoms_per_nm2": 44.5, "net_bonds_missing_per_nm2": 20.0, "bonds_cut_in_separation_per_nm2": 24.5, "shortest_distances_A": {"bicrystal": {"Al–Al": 2.72, "Al–Ni": 2.27, "Ni–Ni": 2.45}, "bulk": {"Al–Al": 2.86, "Al–Ni": 2.48, "Ni–Ni": 2.86}}, "roomiest_hole's_radius_A": {"bicrystal": 2.07, "bulk": 1.6}}, "r²SCAN_sites": {"about": "The 12 most disturbed of the boundary's unlike sites, and then the bulk's.", "columns": ["element", "height_over_the_boundary_A", "in_each_repeat", "bonds", "shortest_bond_A", "mean_bond_A", "voronoi_volume_A3", "bader_charge_e"], "rows": [["Ni", -0.19, 1, 7, 2.36, 2.58, 12.3, -1.44], ["Al", 0.16, 1, 6, 2.49, 2.54, 14.0, 1.57], ["Ni", 1.0, 1, 6, 2.27, 2.4, 11.7, -2.02], ["Al", 0.84, 1, 7, 2.28, 2.47, 12.7, 1.84], ["Ni", -0.2, 1, 7, 2.38, 2.55, 12.0, -1.66], ["Ni", -1.41, 1, 6, 2.28, 2.4, 11.7, -2.04], ["Al", -0.46, 1, 7, 2.49, 2.6, 14.2, 1.54], ["Al", -1.27, 1, 7, 2.27, 2.48, 12.6, 1.82], ["Ni", 1.06, 1, 8, 2.43, 2.58, 12.9, -1.56], ["Ni", -1.56, 1, 7, 2.43, 2.55, 12.8, -1.42], ["Al", 1.17, 1, 7, 2.43, 2.53, 13.3, 1.67], ["Ni", 1.95, 1, 7, 2.37, 2.46, 11.5, -1.96], ["Ni", "bulk", null, 8, 2.48, 2.48, 11.7, -1.94], ["Al", "bulk", null, 8, 2.48, 2.48, 11.7, 1.94]]}, "r²SCAN_other_forms": [{"repeat_in_coincidence_cells": 1, "boundary_energy_J_m2": 1.321, "excess_volume_A3_per_A2": 0.34}, {"repeat_in_coincidence_cells": 2, "boundary_energy_J_m2": 1.325, "excess_volume_A3_per_A2": 0.35}], "r²SCAN_structure": {"about": "The relaxed bicrystal, in Cartesian Å. One boundary lies at z = 11.83, and the other at about 0.", "cell": [[7.015, 0.0, 0.0], [0.0, 6.404, 0.0], [0.0, 0.0, 23.655]], "atoms": ["Al 7.00 6.27 0.16", "Al 6.05 3.55 0.84", "Ni 2.42 0.36 1.00", "Ni 1.37 4.34 1.06", "Al 4.74 1.04 1.17", "Al 3.61 4.83 1.85", "Ni 0.04 1.60 1.95", "Al 2.39 2.36 2.22", "Ni 5.92 5.51 2.27", "Ni 4.80 2.90 2.87", "Al 1.23 6.08 2.89", "Al 0.12 3.59 3.35", "Ni 3.57 0.41 3.37", "Ni 2.45 4.17 3.89", "Al 5.92 0.98 3.92", "Al 4.77 4.86 4.40", "Ni 1.26 1.66 4.42", "Al 3.59 2.28 4.94", "Ni 0.07 5.47 4.96", "Al 2.41 6.11 5.45", "Ni 5.94 2.93 5.47", "Ni 4.74 0.36 5.98", "Al 1.25 3.57 5.99", "Ni 3.61 4.22 6.47", "Al 0.07 1.00 6.50", "Ni 2.40 1.62 7.01", "Al 5.91 4.84 7.05", "Al 4.76 2.30 7.53", "Ni 1.21 5.52 7.56", "Al 3.55 6.10 8.07", "Ni 0.09 2.90 8.08", "Al 2.45 3.60 8.50", "Ni 5.90 0.40 8.56", "Ni 4.74 4.15 9.19", "Al 1.25 0.93 9.24", "Ni 3.58 1.67 9.52", "Al 0.06 4.86 9.62", "Al 5.96 2.24 10.26", "Ni 2.40 5.34 10.27", "Ni 1.32 2.98 10.42", "Al 4.67 6.16 10.56", "Al 3.63 3.34 11.36", "Ni 5.94 4.23 11.62", "Ni 2.37 1.01 11.63", "Al 0.01 0.13 11.99", "Al 0.96 2.85 12.67", "Ni 4.60 6.04 12.82", "Ni 5.65 2.07 12.89", "Al 2.27 5.36 12.99", "Al 3.40 1.57 13.68", "Ni 6.97 4.80 13.77", "Al 4.63 4.04 14.05", "Ni 1.09 0.89 14.10", "Ni 2.21 3.50 14.70", "Al 5.79 0.33 14.72", "Al 6.90 2.81 15.18", "Ni 3.44 5.99 15.19", "Ni 4.57 2.23 15.72", "Al 1.10 5.42 15.75", "Al 2.25 1.55 16.22", "Ni 5.76 4.75 16.24", "Al 3.42 4.12 16.77", "Ni 6.95 0.94 16.78", "Al 4.60 0.29 17.28", "Ni 1.08 3.47 17.30", "Ni 2.27 6.05 17.81", "Al 5.76 2.83 17.81", "Ni 3.41 2.18 18.29", "Al 6.94 5.40 18.33", "Ni 4.62 4.78 18.84", "Al 1.10 1.57 18.88", "Al 2.26 4.10 19.36", "Ni 5.80 0.88 19.39", "Al 3.46 0.30 19.90", "Ni 6.93 3.51 19.91", "Al 4.56 2.80 20.33", "Ni 1.12 6.00 20.39", "Ni 2.27 2.25 21.01", "Al 5.76 5.47 21.07", "Ni 3.44 4.73 21.35", "Al 6.96 1.54 21.45", "Al 1.05 4.16 22.09", "Ni 4.62 1.06 22.10", "Ni 5.70 3.42 22.25", "Al 2.35 0.24 22.39", "Al 3.38 3.06 23.19", "Ni 1.07 2.17 23.45", "Ni 4.65 5.40 23.46"]}, "run_times": ["search for the boundary's low forms, on the learned potential NEP89 (in LAMMPS) and the learned potential PET-MAD, 2 runs: 931 to 1,028 s each on 16 vCPUs (AMD EPYC).", "r²SCAN relaxation of the bulk, in our DFT code (2 atoms): 13 s on 16 vCPUs (AMD EPYC).", "r²SCAN relaxation of one form of the boundary, with single points of it and of the perfect crystal, in our DFT code, 5 runs (88 to 96 atoms): 269 to 398 s each on 16 vCPUs (AMD EPYC).", "r²SCAN relaxation of one form of the boundary, with single points of it and of the perfect crystal, in our DFT code (184 atoms): 443 s on 32 vCPUs (AMD EPYC).", "r²SCAN single points of the bicrystal and the perfect crystal, in our DFT code, 2 runs (88 to 96 atoms): 827 to 935 s each on 16 vCPUs (AMD EPYC).", "search for the weakest cut, on the learned potential PET-MAD (88 atoms): 36 s on 16 vCPUs (AMD EPYC).", "r²SCAN relaxation and single point of the cleaved cell, in our DFT code, 2 runs (88 atoms): 420 to 699 s each on 32 vCPUs (AMD EPYC, Intel Xeon).", "PBEsol relaxation of the bulk, in our DFT code (2 atoms): 12 s on 16 vCPUs (AMD EPYC).", "PBEsol single points of the bicrystal and the perfect crystal, in our DFT code (88 atoms): 302 s on 16 vCPUs (AMD EPYC).", "PBEsol single point of the cleaved cell, in our DFT code (88 atoms): 200 s on 32 vCPUs (AMD EPYC).", "RPBE relaxation of the bulk, in our DFT code (2 atoms): 17 s on 16 vCPUs (AMD EPYC).", "RPBE single points of the bicrystal and the perfect crystal, in our DFT code (88 atoms): 457 s on 16 vCPUs (Intel Xeon).", "RPBE single point of the cleaved cell, in our DFT code (88 atoms): 239 s on 32 vCPUs (AMD EPYC).", "r²SCAN single points of the bicrystal and the perfect crystal, in our DFT code (184 atoms): 1,045 s on 32 vCPUs (AMD EPYC)."]}